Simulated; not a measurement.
{"formula": "Ra2GdTaO6", "space_group": "Fm-3m", "property": "orbital make-up of the electronic states", "method": {"name": "r²SCAN, with Löwdin's projections of the states", "program": "our DFT code", "known_error": "In our tests on 61 crystals, our DFT code and VASP agreed within 0.05 eV on a centre and 1 point on a share nine times in ten, but another choice of orbitals often changes a share by 10 to 60% of itself, and typically moves a centre by 0.1 eV, or by 0.3 for an early metal's d and 0.7 for a metal's p."}, "notes": ["Our DFT code projects the states on free atoms' orbitals, made orthogonal by Löwdin's method, and our own script averages over energy, so counts and shares are approximate.", "A shell's centre is the mean energy of the middle 80% of its filled states, over all its element's atoms, and its marks are the means around their 10% and 90% points. Its count includes its share of the bonds, so a formally empty shell has one too.", "What a shell has below the lowest energy that is counted, as in the 2s bands of N, O and F, is left out, so its count can be short.", "r²SCAN puts Gd's filled 4f states about 3 eV too high, and its empty ones too low.", "Energies are from the valence-band top, and states are counted down to −12 eV. A shell may have gaps between its marks, so its centre is a mean and needn't be a level. Weight in a distant band can pull a mark far out, and the centre too.", "The shares of the highest filled and the lowest empty state are means over any states that are degenerate with them. Those within 0.3 eV can differ, since a flatter band nearby can outweigh that state.", "The rest of the states lies in shells that aren't named, such as most elements' outer s, or in no orbital, as between the atoms. Most metals' empty p shells aren't projected on, so their neighbours' counts and shares take in part of that weight.", "The empty d shell of Ra is projected on for the shares, and not for the counts.", "The d shells of Ra and Gd are wide enough to take in part of the neighbours' states, so their weight in the filled states can be too high.", "These states are calculated without spin–orbit coupling, which would split Gd 4f and Ta 5d.", "The remaining notes are on the crystal's structure and ground state.", "Nearly all the compounds of Ra from which the hull is built are copies of like elements' compounds, so a missing competing phase is likelier than usual.", "In a wide-gap oxide of Ti, V, Nb, Ta, Mo or W, the gap in r²SCAN is typically 0 to 15% below the measured edge of absorption, by our tests.", "With spin–orbit coupling a gap in r²SCAN is usually too narrow, so it needn't be nearer the real one than the gap without.", "r²SCAN can choose the wrong magnetic order, or give one to a crystal that really has none."], "caution": "The crystal's structure or ground state is in some doubt; see the notes after the results.", "values": {"filled_shells": {"Gd 5d": {"electrons_per_atom": 1.3, "centre_eV": -2.43, "lower_mark_eV": -6.3, "upper_mark_eV": -0.9}, "Gd 4f": {"electrons_per_atom": 7.1, "centre_eV": -1.95, "lower_mark_eV": -2.4, "upper_mark_eV": -1.1}, "Ta 5d": {"electrons_per_atom": 2.4, "centre_eV": -3.15, "lower_mark_eV": -4.4, "upper_mark_eV": -2.4}, "O 2p": {"electrons_per_atom": 5.1, "centre_eV": -1.69, "lower_mark_eV": -3.5, "upper_mark_eV": -0.4}}, "shares_within_0.3_eV_of_the_valence_band_top_percent": {"O 2p": 92, "Gd 4f": 4, "Ra 6d": 1, "the rest": 2}, "shares_within_0.3_eV_of_the_conduction_band_bottom_percent": {"Ta 5d": 53, "Gd 5d": 32, "Ra 6d": 8, "O 2p": 5, "the rest": 2}, "shares_of_the_highest_filled_state_percent": {"O 2p": 85, "Gd 4f": 11, "Ra 6d": 1, "the rest": 3}, "shares_of_the_lowest_empty_state_percent": {"Ta 5d": 58, "Gd 5d": 33, "Ra 6d": 5, "O 2p": 1, "the rest": 3}, "other_spins_edge_below_the_valence_band_top_eV": 0.11, "other_spins_edge_above_the_conduction_band_bottom_eV": 0.21, "top_and_bottom_have_opposite_spins": false}, "structure": {"cell": {"a": 8.595}, "sites": [["Ra", "8c", 0.25, 0.25, 0.25], ["Gd", "4a", 0, 0, 0], ["Ta", "4b", 0.5, 0.5, 0.5], ["O", "24e", 0.2669, 0, 0]], "relaxed_in": "r²SCAN", "starting_structure": "a guess, made by putting other elements into another crystal's structure, with its cell estimated from like compounds, by learned potentials and a fit to DFT's volumes"}, "ground_state": {"method": "r²SCAN", "program": "our DFT code", "energy_above_hull_meV_per_atom": 0, "magnetic_order": "ferromagnetic", "kind_of_order_is_decided_in_this_method": false}, "notes_on_the_results": {"notes": ["The remaining notes are on the crystal's structure and ground state.", "The magnetic order is undecided, since the lowest states are too close to rank with confidence.", "The gap depends on the order: in r²SCAN and on the same k-points, another state, with opposed spins and no net moment, has a gap that is 0.09 eV wider."]}, "run_times": {"this_property": ["Our DFT code, r²SCAN single point with density of states, 2 runs (10 atoms, 5×5×5 k-mesh, 11×11×11 k-mesh for the density of states, spin-polarised): 12 to 28 s each on 16 vCPUs.", "Of these, the runs added for the analysis of the shells (methods run: r²SCAN) used 7.5 vCPU-minutes.", "Of these, the runs added for the analysis of the band edges (methods run: r²SCAN) used 3.2 vCPU-minutes.", "A calculation may also rest on runs that weren't added for it."]}}